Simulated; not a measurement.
{"formula": "Fr3LuF6", "space_group": "I4/m", "property": "relaxed structure and formation energy", "method": {"name": "r²SCAN", "program": "dft", "known_error": "On oxides and halides in our tests, it missed measured formation enthalpies by 0.07 eV per atom and volumes by 1% on average."}, "notes": ["A learned potential took the relaxation's first steps, and DFT finished it. No distortion of lower symmetry was looked for, except any that an order of spins or orbitals brings, so the crystal may be unstable against one.", "The values with spin–orbit coupling rest on a further run, with no atom moved. All the others leave it out.", "The hull is built from a list of measured and predicted phases of these elements, in the same method. Most of those were relaxed by a learned potential and then loosely by DFT, which in a few left the potential's cell as it was.", "A label such as Fr1 counts that element's sites, in the structure's order.", "Rough estimates, from structures that learned potentials relaxed, put some other structures of this formula higher, and DFT didn't calculate them.", "Nearly all the compounds of Fr from which the hull is built are copies of like elements' compounds, so a missing competing phase is likelier than usual.", "r²SCAN puts Lu's filled 4f levels above fluorine's 2p band, so a fluoride's gap can be too narrow in r²SCAN. In our tests two Lu fluorides' gaps lay 1.2 to 1.3 eV under those with Y in place of Lu, against 0.2 to 0.3 in HSE06.", "Francium has no stable isotope, so this crystal is radioactive.", "The gap of a halide in r²SCAN is typically 25 to 35% too narrow, by our tests.", "With spin–orbit coupling a gap in r²SCAN is usually too narrow, so it needn't be nearer the real one than the gap without."], "values": {"formation_energy_eV_per_atom": -3.493, "energy_above_hull_meV_per_atom": 0, "band_gap_eV": 5.3, "gap_is_direct": false, "least_direct_gap_eV": 5.32, "density_g_per_cm3": 6.53, "volume_Å3_per_atom": 24.35, "magnetic_order": "none", "formation_energy_with_spin_orbit_eV_per_atom": -3.492, "band_gap_with_spin_orbit_eV": 4.67, "least_direct_gap_with_spin_orbit_eV": 4.69, "dimensions_of_bonding": 3, "is_polar": false, "nearest_neighbours_Å": {"Lu–F": 2.13, "Fr–F": 2.96}, "neighbours": {"Fr1": "6 F (2 at 2.96 and 4 at 2.97 Å) [FrF₆ octahedron]", "Fr2": "8 F (4 at 3.11 and 4 at 3.48 Å) [4 more F at 4.08 Å]", "Lu": "6 F (4 at 2.13 and 2 at 2.14 Å) [LuF₆ octahedron]", "F1": "1 Lu at 2.14 Å and 5 Fr (1 at 2.96 and 4 at 3.48 Å)", "F2": "1 Lu at 2.13 Å and 3 Fr (1 at 2.97 and 2 at 3.11 Å)"}, "lowest_mixture_of_other_formulas": [{"formula": "FrF", "space_group": "Fm-3m", "share_of_atoms": 0.533, "formation_energy_eV_per_atom": -2.761, "structure_is_by_analogy": true}, {"formula": "FrLu3F10", "space_group": "Cmce", "share_of_atoms": 0.467, "formation_energy_eV_per_atom": -4.191, "structure_is_by_analogy": true}], "energy_above_that_mixture_meV_per_atom": -65}, "structure": {"cell": {"a": 6.91, "c": 10.197}, "sites": [["Fr", "2a", 0, 0, 0], ["Fr", "4d", 0, 0.5, 0.25], ["Lu", "2b", 0, 0, 0.5], ["F", "4e", 0, 0, 0.2899], ["F", "8h", 0.2208, 0.3679, 0]], "relaxed_in": "r²SCAN", "before_relaxation": {"source": "a guess, made by putting other elements into another crystal's structure, with its cell estimated from like compounds, by learned potentials and a fit to DFT's volumes", "space_group": "I4/m", "cell": {"a": 6.929, "c": 10.148}, "sites": [["Fr", "2a", 0, 0, 0], ["Fr", "4d", 0, 0.5, 0.25], ["Lu", "2b", 0, 0, 0.5], ["F", "4e", 0, 0, 0.2855], ["F", "8h", 0.2147, 0.3683, 0]]}}, "notes_on_the_results": {"notes": ["The formation energy is relative to bcc Fr (a calculated form, as the solid has never been made), hcp Lu (ferromagnetic in r²SCAN, unlike the real metal; the moments lower that metal by about 25 meV per Lu atom) and F₂ molecules.", "The relaxed crystal is itself among the listed phases, one built by analogy with a form of Cs₃LuF₆.", "No moments survive from a start with parallel spins.", "The band gap is indirect, from the zone-boundary point k = (0.5, 0.5, 0) to Γ. The least direct gap lies at Γ. Here k is in the reciprocal axes of the conventional cell."]}, "run_times": {"relaxation_and_ground_state": ["The learned potential PET-MAD, first guess at the structure, which DFT may not use (10 atoms): 13 s on 4 vCPUs (AMD EPYC).", "r²SCAN single point, 3 runs (10 atoms): from 7 s (3×3×3 k-mesh) to 27 s (4×4×4 k-mesh, spin-polarised) on 4 vCPUs (AMD EPYC), summing to 54 s.", "r²SCAN relaxation (10 atoms, 4×4×4 k-mesh, 5 steps): 36 s on 4 vCPUs (AMD EPYC).", "r²SCAN single point with band energies, 2 runs (10 atoms, 4×4×4 k-mesh): 14 s (bands at 21 k-points) and 22 s (bands at 53 k-points) on 4 vCPUs (AMD EPYC).", "r²SCAN+SOC single point with band energies, 2 runs (10 atoms, 3×3×3 k-mesh): 23 s (bands at 9 k-points) and 1.8 min (with a search for the band edges over many further k-points) on 16 vCPUs (AMD EPYC).", "Together these used 43 vCPU-minutes."]}}